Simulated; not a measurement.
{"film": "amorphous In₂O₃", "defect": "an added N₂ molecule", "series": "N₂ molecules in amorphous In₂O₃, from site to site", "method": "Plane-wave PAW DFT in our DFT code, at the one k-point (¼, ¼, ¼) and at the film's own fixed lattice. r²SCAN found the structures, with the middle of a smooth cutoff at 330 eV in the searches and then at 540 eV. HSE06, DD-PBE0 and HISS are single points at those structures, at 510 eV. DD-PBE0 has 1/ε∞ = 0.243 of exact exchange, by the film's calculated ε∞, and HISS is a double range-separated hybrid. An even number of electrons was relaxed without spin, and then tested for a lower magnetic state in r²SCAN, but not in the hybrids. \"HSE06, relaxed\" is no single point, but has each structure converged again in HSE06. At each charge DFT relaxed starting structures about the site. Where a first round of those gave a form of the wanted sort, with an even number of electrons, a learned potential proposed more. The lowest form of that sort was taken, which needn't be the lowest in the cell. Where hops were searched, it then settled, step by step, into any lower minimum that it reaches with its charge kept, either over less than 0.2 eV or, if that minimum is no hop away, by a way no higher than its lowest hop. The film wasn't annealed about it. Only whole, neutral N₂ was searched. The first starts lay within about 3.5 Å of the chosen O, and were followed wherever they relaxed to. No dispersion correction was added, which would lower a molecule's energy in the film. Its turning and rattling are treated as harmonic vibrations, which is crude in a wide void. A formation energy counts from the free molecule at rest. The edges are from a 2×2×2 mesh through Γ. Electrons that spread over more than a quarter of the atoms are the band's, and give no value. Atoms' charges and spins, lengths and harmonic wavenumbers are r²SCAN's, the last with all but the defect's own atoms held. A free energy adds the ideal gases, those atoms' modes and an O₂'s spin states, less the chosen O's three modes for each O of the film that those atoms include or replace, and no other change in the film's vibrations or edges. To see whether the glass itself had relaxed, each of r²SCAN's forms was undone and relaxed, which can miss a gain. A form one hop away wasn't, and may include one. It's the end of a hop that was recorded, and others may end lower. In, Ga and Zn count as bonded to O, F or N within 2.65, 2.35 and 2.5 Å, and to Cl within 0.35 more. Two anions are bonded within 2.1 Å, or 2.3 with Cl. A metal's count of O leaves out an added O₂. Its bond to O is broken or made if it passes that length by 0.15 Å on both sides. Coordinates are in Å from the middle of the defect's anions, or from the O that has most of a lone hole, as are a form's distances to the chosen site and to other forms. The film's change leaves out any atom that is added or taken out, with its bonds.", "film's_making": "The film is modelled by 7 cubic, periodic and stoichiometric cells of 180 atoms, with no surface and no hydrogen of their own. A learned potential cooled each from a melt, at 30 K/ps from 1,900 to 700 K, at no pressure. Most compositions were cooled more slowly, but those like this one then tend to crystallise. 5 more of this film's cells were dropped for beginning to crystallise. r²SCAN relaxed the cells to zero pressure, though a cube keeps a shear stress of about 1 GPa, and aged them: it put a vacancy (neutral, and +2) or a proton at each O, or a hydride beside each metal atom, relaxed, undid that and relaxed again, and kept any form that was over 0.04 eV lower with no O–O or metal–metal bond. A wider search can still find lower ones. A sputtered or ALD film isn't made so, and its structure may differ.", "known_errors": "At 30 sites of ten such defects in three compositions, r²SCAN's search was repeated with up to twice the starts and other random shakes. Of their 55 forms, 51 kept their energy within 0.05 eV. The other four differed by 0.3 to 0.5 eV (20 to 35% of r²SCAN's mean gap), two each way, so a search can miss a lower form. In cells four times as large, relaxed again in r²SCAN at the lower cutoff and with no new search, 55 formation energies moved by 0.13 eV, and 39 levels by 0.12 (root mean squares; both about 9% of that gap). Those of charged added O, of two holes and of two trapped electrons moved by up to 0.5. At the same structures, 16 r²SCAN levels differed in VASP by 0.04 eV, and 47 formation energies by 0.08 (root mean squares; 3 and 6% of that gap).", "lab_check": "No energy or level of this defect in an amorphous film was compared with a measurement, so those and their trends with composition are unchecked.", "cell": {"atoms": "In72 O108", "side_Å": 13.46, "film's_density_g/cm³": 6.77}, "site": "cell 3, site 151, an O that was chosen beside its cell's widest void", "cell's_gap_eV": {"r²SCAN": 0.95, "HSE06": 1.92, "DD-PBE0": 2.54, "HISS": 2.86, "HSE06, relaxed": 2.01}, "charges": [{"charge": "0", "starting_structures": "27", "it_is": "an N₂ molecule", "bonds": ["N–N at 1.098 Å"], "its_anions": [{"atom": "N", "its_metals_(and_how_many_O_each_has)": "In at 2.60 Å (5 O)", "Bader_charge_e": -0.12}, {"atom": "N", "its_metals_(and_how_many_O_each_has)": "none", "Bader_charge_e": 0.0}], "from_the_chosen_site_Å": 2.4, "film's_change": {"furthest_move": "O by 0.41 Å"}, "atoms_within_3.5_Å_xyz": "N 0.03 0.52 -0.18; N -0.03 -0.52 0.18; O -0.36 -1.59 -1.93; O 1.82 -0.06 1.84; O -1.41 0.72 2.17; In 0.46 1.53 2.37; O -2.86 -0.56 0.00; In -1.92 -1.31 1.89; In 2.14 -1.00 -1.84; O 2.54 1.03 -1.26; In 0.74 1.85 -2.29; In -2.17 -0.37 -2.19; O -1.43 1.56 -2.38; In 3.22 1.09 0.78", "its_own_atoms'_wavenumbers_cm⁻¹": [2332, 274, 233, 214, 189, 133], "formation_energy_eV": {"r²SCAN": 1.43, "HSE06": 1.79, "DD-PBE0": 1.78, "HISS": 1.65, "HSE06, relaxed": 1.78}, "to_add_for_a_free_energy_eV": {"against": "1 bar of N₂", "100 °C": 0.61}}], "note_on_the_runs": "A run of rough relaxations has up to four, with the time of all and the steps of the longest.", "run_times": ["rough r²SCAN relaxations of a search, in our DFT code, 8 runs (180 to 182 atoms): 97 to 1,958 s each on 4 vCPUs (AMD EPYC, Intel Xeon).", "relaxations with a learned potential, and not DFT (182 atoms): 7 s on one shared H100.", "r²SCAN relaxation and single point, in our DFT code (182 atoms): 459 s on 8 vCPUs (Intel Xeon).", "single points in HSE06, DD-PBE0, HISS, with the search for lower states, in our DFT code (182 atoms): 51 s on one H100.", "HSE06 relaxation and single point, in our DFT code (182 atoms): 28 s on one H100.", "r²SCAN force constants by finite differences, in our DFT code, 2 runs (180 to 182 atoms): 368 to 377 s each on 8 vCPUs (AMD EPYC, Intel Xeon).", "the molecule N₂ in each method, with its modes, in our DFT code (2 atoms): 178 s on 8 vCPUs (Intel Xeon).", "rough r²SCAN relaxations of a search, in our DFT code (180 atoms): 66 s on 8 vCPUs (AMD EPYC).", "r²SCAN relaxation and single point, in our DFT code (180 atoms): 14 s on one H200.", "single points in HSE06, DD-PBE0, HISS, with the search for lower states, in our DFT code (180 atoms): 48 s on one H200.", "HSE06 relaxation and single point, in our DFT code (180 atoms): 25 s on one H200.", "single points in r²SCAN, HSE06, DD-PBE0, HISS, with the search for lower states, in our DFT code (180 atoms): 130 s on one H200.", "single points in HSE06, with the search for lower states, in our DFT code (180 atoms): 45 s on one H200."]}